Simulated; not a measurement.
{"formula": "Mn4GeAs3", "space_group": "Pmm2", "property": "magnetocrystalline anisotropy and orbital moments", "method": {"name": "r²SCAN with spin–orbit coupling, in the projected form, by second variation, summed by tetrahedra, without the spins' canting", "program": "dft", "known_error": "On 20 ferromagnetic metals in our tests, given their measured structures and orders, it had the measured easy direction for 16 and the anisotropy constant within a factor of two for 10, but another order can reverse its sign. r²SCAN has no unique form for spins that can tilt. On 60 random magnets with small cells, in the DFT code but with smearing, older PAW data and coarser k-meshes, the spin–orbit part in its multicollinear form, which we trust less, differed from the projected form's by a median of 21%, and had the other sign for 6."}, "notes": ["The anisotropy is for 0 K, and includes the dipolar energy. We haven't tested the orbital moments against measurements.", "An element's sites are numbered as they come in the structure.", "The remaining notes are on the crystal's structure and ground state.", "r²SCAN can give a metal moments that are too large, or that the real one lacks, and can choose the wrong order.", "r²SCAN's large moments on Mn made several metals' volumes over 5% too large in our tests."], "caution": "Some of these results are doubtful; see the notes after them.", "structure": {"cell": {"a": 3.723, "b": 5.7, "c": 6.435}, "sites": [["Mn", "2g", 0, 0.2502, 0], ["Mn", "2h", 0.5, 0.2479, 0.5007], ["Ge", "1a", 0, 0, 0.3335], ["As", "1b", 0, 0.5, 0.6641], ["As", "1c", 0.5, 0, 0.8345], ["As", "1d", 0.5, 0.5, 0.1695]], "relaxed_in": "r²SCAN", "starting_structure": "a guess, made by putting other elements into another crystal's structure, and relaxing or resizing it with learned potentials"}, "values": {"anisotropy_constant_MJ_per_m3": 0.014, "anisotropy_energy_meV_per_magnetic_atom": 0.0031, "easy_axis": "c", "hard_axis": "b", "direction_is_clear_of_the_k_point_error": false, "spin_magnetisation_T": 1.18, "orbital_moments_μB": {"spins along c": {"Mn1": 0.02, "Mn2": 0.02, "Ge": -0.002, "As1": 0.006, "As2": 0.006, "As3": 0.005}, "spins along a": {"Mn1": 0.021, "Mn2": 0.02, "Ge": -0.002, "As1": 0.006, "As2": 0.005, "As3": 0.005}}}, "ground_state": {"method": "r²SCAN", "program": "dft", "energy_above_hull_meV_per_atom": 12, "magnetic_order": "ferromagnetic"}, "notes_on_the_results": {"notes": ["Spin–orbit coupling is added to the collinear state by second variation. In r²SCAN the spin moments within atomic spheres are Mn1 3.65, Mn2 3.58, Ge −0.25, As1 −0.17, As2 −0.18, As3 −0.17 μB.", "The easiest direction comes out as c. Spins along a cost 0.0031 meV per magnetic atom more, and along b, the hardest, 0.0592. The barrier between the first two is K = 0.0143 MJ/m³, to within about 0.0392 from the k-points and how they are summed. K is too near its error, so which direction is easier isn't settled.", "In meV per magnetic atom, the energy along a less that along c is made of +0.0025 from spin–orbit coupling in second variation with smearing, +0.0004 from removing the smearing and +0.0001 from the dipolar fields between the atoms (without a sample's shape). Half the change in each element's spin–orbit energy is Mn −0.0022, Ge +0.0014, As +0.0038. That splits what two elements cause together equally between them, and would add up to the first part if second order were exact.", "Orbital moments are means over a site's atoms, projected on orthogonalised (Löwdin) atomic orbitals, in second variation, and positive where parallel to the atom's spin.", "The anisotropy field 2|K|/M would be 0.0304 T and the hardness 0.11, but no field, magnetic hardness or energy product is given as a value, since K's sign isn't settled.", "The dipolar part is summed over the spin density of the run without spin–orbit coupling. It leaves out each atom's field on itself, taking an atom to be all the points that lie nearest to it. With touching spheres as the atoms, it would be +0.0002 meV per magnetic atom, in place of +0.0001.", "In its projected form, r²SCAN sees the spin density only along the direction that is being tested, so a tilt of the spins away from that direction has no exchange field. Symmetry lets the spins cant when they lie along some of these directions. The projected form leaves out the energy of that canting, which can exceed the whole anisotropy, and reverse its sign.", "The finest k-mesh has 9,450 points. The directions' energies are summed on it by tetrahedra, which have no smearing but converge more slowly with the k-mesh. The density, the spin and orbital moments and the elements' shares have a Gaussian smearing of 0.1 eV. The PAW data and the cutoff, of 528 eV, are the defaults of the DFT code."]}, "run_times": {"this_property": ["r²SCAN single point (8 atoms, 350 k-points, spin-polarised): 33 s on 4 vCPUs (Intel Xeon).", "NumPy and SciPy, dipolar sum over the spin density: 3 s on 4 vCPUs (Intel Xeon).", "r²SCAN single point with force-theorem magnetic anisotropy, continued from the converged state, 2 runs (8 atoms, 350 k-points, spin-polarised): 5.2 min (2,800-point k-mesh for the non-self-consistent bands) and 14 min (9,450-point k-mesh for the non-self-consistent bands) on 4 vCPUs (Intel Xeon).", "Together these used 80 vCPU-minutes."]}}